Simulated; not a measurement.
{"material": "C2/m Al₂O₃(100) on P6₃mc BeO(10-10)", "family": "junctions of semiconductors and insulators", "design": {"substrate": "BeO", "film": "Al2O3 C2/m", "fit": 1}, "method": "One abrupt interface between two stoichiometric slabs in vacuum, at 0 K, with the film strained to the substrate. Indices are on the axes of each space group's standard setting. Each crystal was relaxed beforehand in r²SCAN+rVV10 in VASP. The learned potential PET-MAD ranked its faces and endings, and with D3 chose the arrangement, and but for magnetic metals and some other magnets set the film's thinning and inner displacements and each slab's far face, which DFT holds as they are. r²SCAN+rVV10 in our DFT code (PAW, 480 eV, dipole correction) relaxed up to 6 Å on each side of the interface, and the same atoms of each slab alone, for up to three pairs of endings. The values are those of the pair with the highest work of separation less the cost of its two cuts, which is the potential's less what the bare slabs gain in DFT. Band edges are those of the unstrained bulk crystals in HSE06, plus any spin–orbit shift from r²SCAN in VASP, lined up by the atoms' potentials in each slab's middle, and followed to the interface along any field there.", "check_against_measurements": {"summary": "The valence offsets were compared with published measurements on 103 pairs, whatever face was measured, and the conduction offsets on 40, many of them derived from measured gaps. They were 0.91 and 0.93 eV off (root mean square). Half of the valence offsets were within 0.38 eV, but 19 missed by over 1 eV, and the worst by 3.9 eV. Sorted afterwards, those with a face that is said to be made neutral by a partly filled plane, or with a warning of a field, did no better than predicting no change, and those with a gap of over 6 eV were about 1.2 eV off. The work and the dipole are unchecked. About a fifth of the library was added after this comparison: most of its magnets, ordered alloys and semimetals, every crystal of over 24 atoms, and those with Pr, Nd or a noble gas.", "properties": {"valence offset": {"bar": "missed, with a mean error in a change of 0.92 eV, against a bar of 0.35 and 1.76 for predicting no change", "least_change_taken_as_resolved": "0.95 eV"}, "conduction offset": {"bar": "missed, with a mean error in a change of 0.70 eV, against a bar of 0.35 and 1.42 for predicting no change", "least_change_taken_as_resolved": "0.95 eV"}}}, "known_limit": "Our DFT code often warns that a k-mesh, which is shifted off Γ, lacks the crystal's symmetry. For 107 bulk crystals with that warning, the HSE06 gaps were within 0.1 eV of VASP's. Its effect on the slabs is untested.", "warnings": ["Nothing tests how far the two crystals would react in time, or whether this interface could be grown. Other faces, endings or oxygen contents can give very different values."], "substrate": {"formula": "BeO", "space_group": "P6_3mc", "lattice_lengths_A": [2.689, 2.689, 4.366], "face": "(10-10)", "cells_in_the_ending": 1, "outer_planes_before_relaxing": "BeO, BeO at 0.8 Å, BeO at 2.3 Å", "on_the_relaxed_bare_face": "each element's outermost atom lies at a depth of 0.0 Å for O and 0.2 Å for Be", "hse06_gap_eV": 9.59, "r2scan_rvv10_gap_without_spin_orbit_coupling_eV": 8.51, "spin_orbit_coupling_included": false, "bare_ionisation_energy_eV": 8.48, "bare_electron_affinity_eV": -1.11}, "film": {"formula": "Al2O3", "space_group": "C2/m", "lattice_lengths_A": [11.754, 2.903, 5.61], "face": "(100)", "cells_in_the_ending": 1, "outer_planes_before_relaxing": "AlO₂, Al at 0.9 Å, O₂ at 2.0 Å", "on_the_relaxed_bare_face": "each element's outermost atom lies at a depth of 0.0 Å for O and 0.2 Å for Al", "note": "The lattice lengths are the unstrained crystal's, and the bare levels the strained film's.", "hse06_gap_eV": 6.64, "r2scan_rvv10_gap_without_spin_orbit_coupling_eV": 5.57, "spin_orbit_coupling_included": false, "bare_ionisation_energy_eV": 7.96, "bare_electron_affinity_eV": 1.32}, "fit": "3 cells of Al₂O₃(100) on 4 of BeO(10-10), with [001] along [1-210], in 47.0 Å² and 232 atoms; the film is strained by +0.3% and −4.1% in the plane and +2.3% along its normal", "values": {"valence_offset_eV": 1.17, "conduction_offset_eV": -1.79, "work_of_separation_J_per_m2": 0.55, "shortest_distance_across_A": 2.07, "interface_dipole_eV": 0.65, "alignment": "straddling (type I), with the lower conduction edge in Al₂O₃ and the higher valence edge in Al₂O₃"}, "standard_errors": {}, "definitions": {"valence_offset_eV": "The film's valence edge less the substrate's.", "conduction_offset_eV": "The film's conduction edge less the substrate's.", "work_of_separation_J_per_m2": "The energy to part the interface into two relaxed slabs, with the film still strained.", "shortest_distance_across_A": "The shortest distance between an atom of the substrate and one of the film.", "interface_dipole_eV": "How far joining raises the film's levels against the substrate's, from where a common vacuum level puts them."}, "search": ["the learned potential PET-MAD, with D3's dispersion, relaxed 32 placings, and has a work of separation of 0.61 J/m² for this one", "BeO ends, before relaxing and in one cell of its face, in BeO, BeO at 0.8 Å, BeO at 2.3 Å", "Al₂O₃ ends, before relaxing and in one cell of its face, in AlO₂, Al at 0.9 Å, O₂ at 2.0 Å"], "other_endings": [], "bonding": "shortest distance across 2.07 Å (Al–O, the film's atom first); contacts within 1.17 times their covalent radii and 0.7 Å of both atoms' shortest: Al–O 2.1 per nm² at 2.07 Å", "structure": {"cell_A": [[5.377, 0.0, 0.0], [0.0, 8.732, 0.0], [0.0, 0.0, 51.84]], "symbols": "Be O Be O Be O Be O Be O Be O Be O Be O Be O Be O Be O Be O Be O Be O Be O Be O Be O Be O Be O Be O Be O Be O Be O Be O Be O Be O Be O Be O Be O Be O Be O Be O Be O Be O Be O Be O Be O Be O Be O Be O Be O Be O Be O Be O Be O Be O Be O Be O Be O Be O Be O Be O Be O Be O Be O Be O O O Al Al O O Al Al O O O O Al Al O O Al Al O O O O Al Al O O Al Al O O O O Al Al O O Al Al O O O O Al Al O O Al Al O O O O Al Al O O Al Al O O O O Al Al O O Al Al O O O O Al Al O O Al Al O O O O Al Al O O Al Al O O O O Al Al O O Al Al O O O O Al Al O O Al Al O O O O Al Al O O Al Al O O", "substrate_atoms": 112, "positions_from_the_learned_potential_A": [[2.69, 4.23, 6.94], [2.69, 2.74, 6.71], [1.34, 2.2, 7.35], [1.34, 0.54, 7.41], [1.34, 4.35, 9.04], [1.34, 2.72, 9.0], [2.69, 2.19, 9.76], [2.69, 0.54, 9.76], [2.69, 4.37, 11.32], [2.69, 2.72, 11.32], [1.34, 2.18, 12.09], [1.34, 0.53, 12.09], [1.34, 4.37, 13.65], [1.34, 2.72, 13.65], [2.69, 2.18, 14.42], [2.69, 0.53, 14.42], [2.69, 4.37, 15.97], [2.69, 2.72, 15.97], [1.34, 2.18, 16.75], [1.34, 0.53, 16.75], [1.35, 4.38, 18.32], [1.35, 2.73, 18.3], [0.01, 2.17, 19.01], [5.38, 0.54, 19.04], [2.67, 4.37, 20.74], [2.69, 2.73, 20.64], [1.35, 2.05, 21.14], [1.34, 0.56, 21.29], [2.69, 8.59, 6.94], [2.69, 7.11, 6.71], [1.34, 6.56, 7.35], [1.34, 4.9, 7.41], [1.34, 8.72, 9.04], [1.34, 7.09, 9.0], [2.69, 6.56, 9.76], [2.69, 4.9, 9.76], [2.69, 8.73, 11.32], [2.69, 7.08, 11.32], [1.34, 6.55, 12.09], [1.34, 4.9, 12.09], [1.34, 8.73, 13.65], [1.34, 7.08, 13.65], [2.69, 6.55, 14.42], [2.69, 4.9, 14.42], [2.69, 8.73, 15.97], [2.69, 7.08, 15.97], [1.34, 6.55, 16.75], [1.34, 4.9, 16.75], [1.34, 0.01, 18.3], [1.34, 7.08, 18.31], [0.0, 6.54, 19.05], [5.36, 4.9, 19.1], [2.68, 0.01, 20.67], [2.69, 7.08, 20.65], [1.35, 6.43, 21.23], [1.35, 4.93, 21.36], [5.38, 4.23, 6.94], [5.38, 2.74, 6.71], [4.03, 2.2, 7.35], [4.03, 0.54, 7.41], [4.03, 4.35, 9.04], [4.03, 2.72, 9.0], [5.38, 2.19, 9.76], [5.38, 0.54, 9.76], [5.38, 4.37, 11.32], [5.38, 2.72, 11.32], [4.03, 2.18, 12.09], [4.03, 0.53, 12.09], [4.03, 4.37, 13.65], [4.03, 2.72, 13.65], [5.38, 2.18, 14.42], [5.38, 0.53, 14.42], [5.38, 4.37, 15.97], [5.38, 2.72, 15.97], [4.03, 2.18, 16.75], [4.03, 0.53, 16.75], [4.03, 4.38, 18.31], [4.03, 2.72, 18.3], [2.68, 2.17, 19.01], [2.69, 0.54, 19.04], [0.02, 4.37, 20.74], [5.38, 2.73, 20.64], [4.04, 2.03, 21.04], [4.04, 0.56, 21.29], [5.38, 8.59, 6.94], [5.38, 7.11, 6.71], [4.03, 6.56, 7.35], [4.03, 4.9, 7.41], [4.03, 8.72, 9.04], [4.03, 7.09, 9.0], [5.38, 6.56, 9.76], [5.38, 4.9, 9.76], [5.38, 8.73, 11.32], [5.38, 7.08, 11.32], [4.03, 6.55, 12.09], [4.03, 4.9, 12.09], [4.03, 8.73, 13.65], [4.03, 7.08, 13.65], [5.38, 6.55, 14.42], [5.38, 4.9, 14.42], [5.38, 8.73, 15.97], [5.38, 7.08, 15.97], [4.03, 6.55, 16.75], [4.03, 4.9, 16.75], [4.03, 0.0, 18.29], [4.03, 7.08, 18.31], [2.69, 6.54, 19.05], [2.71, 4.9, 19.1], [0.01, 0.01, 20.67], [5.38, 7.08, 20.65], [4.03, 6.44, 21.18], [4.03, 4.93, 21.53], [3.87, 7.85, 45.13], [1.49, 7.85, 45.1], [2.68, 6.4, 44.88], [5.36, 7.85, 44.2], [5.34, 6.4, 43.18], [2.7, 6.4, 43.05], [2.67, 7.85, 42.09], [0.06, 6.4, 41.28], [1.19, 7.85, 41.22], [4.12, 7.86, 41.09], [5.26, 6.4, 39.33], [2.79, 0.58, 39.17], [3.93, 7.86, 39.16], [1.31, 6.41, 38.29], [1.28, 7.86, 37.3], [4.07, 7.85, 37.28], [4.04, 6.4, 36.3], [1.42, 7.86, 35.43], [2.55, 6.4, 35.42], [0.09, 0.59, 35.26], [1.25, 7.85, 33.5], [4.16, 7.86, 33.33], [5.3, 6.4, 33.33], [2.68, 7.86, 32.45], [2.64, 6.41, 31.47], [0.06, 6.4, 31.45], [0.03, 7.85, 30.47], [2.78, 6.4, 29.59], [3.92, 7.85, 29.58], [1.46, 7.86, 29.43], [2.6, 6.39, 27.66], [0.15, 0.58, 27.54], [1.27, 7.84, 27.49], [4.03, 6.36, 26.62], [4.0, 7.85, 25.72], [1.36, 7.83, 25.6], [1.34, 0.59, 24.66], [4.02, 7.91, 23.91], [5.22, 0.6, 23.79], [2.83, 0.6, 23.77], [3.87, 2.03, 45.13], [1.49, 2.03, 45.1], [2.68, 0.58, 44.88], [5.36, 2.03, 44.2], [5.34, 0.58, 43.18], [2.7, 0.58, 43.05], [2.67, 2.03, 42.09], [0.06, 0.58, 41.28], [1.19, 2.03, 41.22], [4.12, 2.03, 41.09], [5.26, 0.58, 39.33], [2.79, 3.49, 39.17], [3.93, 2.04, 39.16], [1.31, 0.59, 38.29], [1.28, 2.04, 37.3], [4.07, 2.03, 37.28], [4.04, 0.57, 36.3], [1.42, 2.03, 35.43], [2.55, 0.58, 35.42], [0.09, 3.5, 35.26], [1.25, 2.03, 33.5], [4.16, 2.04, 33.33], [5.3, 0.58, 33.33], [2.68, 2.04, 32.45], [2.64, 0.59, 31.47], [0.06, 0.57, 31.45], [0.03, 2.03, 30.47], [2.78, 0.58, 29.59], [3.92, 2.03, 29.58], [1.46, 2.04, 29.43], [2.59, 0.58, 27.68], [0.13, 3.52, 27.53], [1.26, 2.05, 27.49], [4.03, 0.57, 26.7], [4.0, 2.05, 25.76], [1.37, 2.07, 25.62], [1.34, 3.49, 24.56], [4.02, 2.01, 23.97], [5.23, 3.42, 23.63], [2.82, 3.42, 23.61], [3.87, 4.94, 45.13], [1.49, 4.94, 45.1], [2.68, 3.49, 44.88], [5.36, 4.94, 44.2], [5.34, 3.49, 43.18], [2.7, 3.49, 43.05], [2.67, 4.94, 42.09], [0.06, 3.49, 41.28], [1.19, 4.94, 41.22], [4.12, 4.94, 41.09], [5.26, 3.49, 39.33], [2.79, 6.4, 39.17], [3.93, 4.95, 39.16], [1.31, 3.5, 38.29], [1.28, 4.95, 37.3], [4.07, 4.94, 37.28], [4.04, 3.48, 36.3], [1.42, 4.94, 35.43], [2.55, 3.49, 35.42], [0.09, 6.41, 35.26], [1.25, 4.94, 33.5], [4.16, 4.95, 33.33], [5.3, 3.49, 33.33], [2.68, 4.95, 32.45], [2.64, 3.5, 31.47], [0.06, 3.48, 31.45], [0.03, 4.94, 30.47], [2.78, 3.49, 29.59], [3.92, 4.94, 29.58], [1.46, 4.95, 29.43], [2.59, 3.52, 27.66], [0.13, 6.39, 27.53], [1.28, 4.96, 27.47], [4.03, 3.54, 26.63], [4.0, 4.95, 25.58], [1.37, 4.96, 25.54], [1.34, 6.41, 24.54], [4.02, 4.91, 23.57], [5.24, 6.47, 23.57], [2.81, 6.48, 23.54]], "relaxed_positions_A": [[2.69, 4.23, 6.94], [2.69, 2.74, 6.71], [1.34, 2.2, 7.35], [1.34, 0.54, 7.41], [1.34, 4.35, 9.04], [1.34, 2.72, 9.0], [2.69, 2.19, 9.76], [2.69, 0.54, 9.76], [2.69, 4.37, 11.32], [2.69, 2.72, 11.32], [1.34, 2.18, 12.09], [1.34, 0.53, 12.09], [1.34, 4.37, 13.65], [1.34, 2.72, 13.65], [2.69, 2.18, 14.42], [2.69, 0.53, 14.42], [2.69, 4.37, 15.97], [2.69, 2.72, 15.97], [1.34, 2.18, 16.75], [1.34, 0.53, 16.75], [1.34, 4.39, 18.33], [1.34, 2.73, 18.3], [0.01, 2.17, 19.03], [5.38, 0.54, 19.04], [2.67, 4.38, 20.76], [2.69, 2.73, 20.64], [1.35, 2.06, 21.18], [1.34, 0.57, 21.29], [2.69, 8.59, 6.94], [2.69, 7.11, 6.71], [1.34, 6.56, 7.35], [1.34, 4.9, 7.41], [1.34, 8.72, 9.04], [1.34, 7.09, 9.0], [2.69, 6.56, 9.76], [2.69, 4.9, 9.76], [2.69, 8.73, 11.32], [2.69, 7.08, 11.32], [1.34, 6.55, 12.09], [1.34, 4.9, 12.09], [1.34, 8.73, 13.65], [1.34, 7.08, 13.65], [2.69, 6.55, 14.42], [2.69, 4.9, 14.42], [2.69, 8.73, 15.97], [2.69, 7.08, 15.97], [1.34, 6.55, 16.75], [1.34, 4.9, 16.75], [1.34, 0.0, 18.3], [1.34, 7.08, 18.31], [0.0, 6.54, 19.06], [5.36, 4.9, 19.1], [2.68, 0.01, 20.69], [2.69, 7.08, 20.67], [1.35, 6.44, 21.27], [1.34, 4.93, 21.37], [5.38, 4.23, 6.94], [5.38, 2.74, 6.71], [4.03, 2.2, 7.35], [4.03, 0.54, 7.41], [4.03, 4.35, 9.04], [4.03, 2.72, 9.0], [5.38, 2.19, 9.76], [5.38, 0.54, 9.76], [5.38, 4.37, 11.32], [5.38, 2.72, 11.32], [4.03, 2.18, 12.09], [4.03, 0.53, 12.09], [4.03, 4.37, 13.65], [4.03, 2.72, 13.65], [5.38, 2.18, 14.42], [5.38, 0.53, 14.42], [5.38, 4.37, 15.97], [5.38, 2.72, 15.97], [4.03, 2.18, 16.75], [4.03, 0.53, 16.75], [4.03, 4.38, 18.32], [4.03, 2.72, 18.3], [2.68, 2.17, 19.02], [2.69, 0.54, 19.04], [0.02, 4.38, 20.76], [5.38, 2.73, 20.64], [4.03, 2.05, 21.06], [4.03, 0.56, 21.3], [5.38, 8.59, 6.94], [5.38, 7.11, 6.71], [4.03, 6.56, 7.35], [4.03, 4.9, 7.41], [4.03, 8.72, 9.04], [4.03, 7.09, 9.0], [5.38, 6.56, 9.76], [5.38, 4.9, 9.76], [5.38, 8.73, 11.32], [5.38, 7.08, 11.32], [4.03, 6.55, 12.09], [4.03, 4.9, 12.09], [4.03, 8.73, 13.65], [4.03, 7.08, 13.65], [5.38, 6.55, 14.42], [5.38, 4.9, 14.42], [5.38, 8.73, 15.97], [5.38, 7.08, 15.97], [4.03, 6.55, 16.75], [4.03, 4.9, 16.75], [4.03, 0.01, 18.3], [4.03, 7.08, 18.31], [2.69, 6.54, 19.06], [2.7, 4.9, 19.1], [0.01, 0.01, 20.69], [5.37, 7.08, 20.67], [4.03, 6.45, 21.22], [4.03, 4.93, 21.54], [3.86, 7.84, 45.17], [1.48, 7.84, 45.14], [2.68, 6.39, 44.92], [5.36, 7.84, 44.24], [5.34, 6.38, 43.22], [2.7, 6.39, 43.09], [2.67, 7.84, 42.13], [0.06, 6.39, 41.32], [1.19, 7.84, 41.26], [4.11, 7.84, 41.13], [5.25, 6.39, 39.37], [2.79, 0.57, 39.21], [3.93, 7.84, 39.2], [1.31, 6.4, 38.33], [1.27, 7.85, 37.35], [4.07, 7.84, 37.33], [4.03, 6.38, 36.34], [1.41, 7.84, 35.47], [2.55, 6.39, 35.46], [0.09, 0.57, 35.3], [1.24, 7.84, 33.54], [4.16, 7.85, 33.38], [5.29, 6.39, 33.37], [2.67, 7.85, 32.49], [2.64, 6.39, 31.51], [0.06, 6.38, 31.49], [0.02, 7.84, 30.51], [2.78, 6.39, 29.63], [3.92, 7.84, 29.63], [1.45, 7.85, 29.47], [2.59, 6.37, 27.69], [0.15, 0.56, 27.57], [1.26, 7.83, 27.52], [4.03, 6.35, 26.65], [4.0, 7.84, 25.76], [1.36, 7.81, 25.63], [1.34, 0.57, 24.69], [4.02, 7.9, 23.95], [5.22, 0.58, 23.82], [2.83, 0.58, 23.8], [3.86, 2.02, 45.17], [1.48, 2.02, 45.14], [2.68, 0.56, 44.92], [5.36, 2.02, 44.24], [5.34, 0.56, 43.22], [2.7, 0.56, 43.09], [2.67, 2.02, 42.13], [0.06, 0.56, 41.32], [1.19, 2.02, 41.26], [4.11, 2.02, 41.13], [5.25, 0.56, 39.37], [2.79, 3.48, 39.21], [3.93, 2.02, 39.2], [1.31, 0.57, 38.33], [1.27, 2.03, 37.35], [4.07, 2.02, 37.33], [4.03, 0.56, 36.34], [1.41, 2.02, 35.47], [2.55, 0.56, 35.46], [0.09, 3.48, 35.3], [1.24, 2.02, 33.54], [4.16, 2.02, 33.38], [5.29, 0.57, 33.37], [2.67, 2.03, 32.49], [2.64, 0.57, 31.51], [0.06, 0.56, 31.49], [0.02, 2.02, 30.51], [2.78, 0.56, 29.63], [3.92, 2.02, 29.63], [1.45, 2.03, 29.47], [2.58, 0.56, 27.71], [0.13, 3.51, 27.55], [1.26, 2.04, 27.53], [4.03, 0.56, 26.73], [4.0, 2.03, 25.79], [1.36, 2.05, 25.65], [1.34, 3.47, 24.59], [4.02, 1.99, 24.0], [5.23, 3.4, 23.65], [2.82, 3.4, 23.63], [3.86, 4.93, 45.17], [1.48, 4.93, 45.14], [2.68, 3.47, 44.92], [5.36, 4.93, 44.24], [5.34, 3.47, 43.22], [2.7, 3.47, 43.09], [2.67, 4.93, 42.13], [0.06, 3.47, 41.32], [1.19, 4.93, 41.26], [4.11, 4.93, 41.13], [5.25, 3.47, 39.37], [2.79, 6.39, 39.21], [3.93, 4.93, 39.2], [1.31, 3.48, 38.33], [1.27, 4.94, 37.35], [4.07, 4.93, 37.33], [4.03, 3.47, 36.34], [1.41, 4.93, 35.47], [2.55, 3.47, 35.46], [0.09, 6.39, 35.3], [1.24, 4.93, 33.54], [4.16, 4.93, 33.38], [5.29, 3.48, 33.37], [2.67, 4.94, 32.49], [2.64, 3.48, 31.51], [0.06, 3.47, 31.49], [0.02, 4.93, 30.51], [2.78, 3.48, 29.63], [3.92, 4.93, 29.63], [1.45, 4.94, 29.47], [2.59, 3.5, 27.69], [0.12, 6.37, 27.55], [1.27, 4.94, 27.51], [4.03, 3.53, 26.66], [4.0, 4.94, 25.61], [1.36, 4.95, 25.57], [1.34, 6.4, 24.57], [4.02, 4.9, 23.61], [5.23, 6.46, 23.6], [2.81, 6.46, 23.57]], "largest_force_eV_per_A": 0.059}, "run_times": ["structure search with the learned potential PET-MAD and D3 (232 atoms): 618 s on 16 vCPUs (AMD EPYC).", "r²SCAN+rVV10 potentials and edges of a bulk crystal in our DFT code, 2 runs (4 to 10 atoms): 3 to 5 s each on 16 vCPUs (AMD EPYC, Intel Xeon).", "HSE06 band edges of a bulk crystal in our DFT code, 2 runs (4 to 10 atoms): 4 to 27 s each on 16 vCPUs (AMD EPYC, Intel Xeon).", "r²SCAN+rVV10 relaxation of a slab in our DFT code, 3 runs (112 to 232 atoms): 71 to 1,062 s each on 16 vCPUs (Intel Xeon).", "r²SCAN+rVV10 single point of a slab in our DFT code, 3 runs (112 to 232 atoms): 53 to 469 s each on 16 vCPUs (Intel Xeon)."]}